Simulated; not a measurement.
{"material": "P6₃/mmc WS₂(0001) on Pna2₁ CdP₂(100)", "family": "junctions of semiconductors and insulators", "design": {"substrate": "CdP2", "film": "WS2", "fit": 1}, "method": "One abrupt interface between two stoichiometric slabs in vacuum, at 0 K, with the film strained to the substrate. Indices are on the axes of each space group's standard setting. Each crystal was relaxed beforehand in r²SCAN+rVV10 in VASP. The learned potential PET-MAD ranked its faces and endings, and with D3 chose the arrangement, and but for magnetic metals and some other magnets set the film's thinning and inner displacements and each slab's far face, which DFT holds as they are. r²SCAN+rVV10 in our DFT code (PAW, 480 eV, dipole correction) relaxed up to 6 Å on each side of the interface, and the same atoms of each slab alone, for up to three pairs of endings. The values are those of the pair with the highest work of separation less the cost of its two cuts, which is the potential's less what the bare slabs gain in DFT. Band edges are those of the unstrained bulk crystals in HSE06, plus any spin–orbit shift from r²SCAN in VASP, lined up by the atoms' potentials in each slab's middle, and followed to the interface along any field there.", "check_against_measurements": {"summary": "The valence offsets were compared with published measurements on 103 pairs, whatever face was measured, and the conduction offsets on 40, many of them derived from measured gaps. They were 0.91 and 0.93 eV off (root mean square). Half of the valence offsets were within 0.38 eV, but 19 missed by over 1 eV, and the worst by 3.9 eV. Sorted afterwards, those with a face that is said to be made neutral by a partly filled plane, or with a warning of a field, did no better than predicting no change, and those with a gap of over 6 eV were about 1.2 eV off. The work and the dipole are unchecked. About a fifth of the library was added after this comparison: most of its magnets, ordered alloys and semimetals, every crystal of over 24 atoms, and those with Pr, Nd or a noble gas.", "properties": {"valence offset": {"bar": "missed, with a mean error in a change of 0.92 eV, against a bar of 0.35 and 1.76 for predicting no change", "least_change_taken_as_resolved": "0.95 eV"}, "conduction offset": {"bar": "missed, with a mean error in a change of 0.70 eV, against a bar of 0.35 and 1.42 for predicting no change", "least_change_taken_as_resolved": "0.95 eV"}}}, "warnings": ["Nothing tests how far the two crystals would react in time, or whether this interface could be grown. Other faces, endings or oxygen contents can give very different values."], "substrate": {"formula": "CdP2", "space_group": "Pna2_1", "lattice_lengths_A": [9.919, 5.402, 5.17], "face": "(100)", "cells_in_the_ending": 1, "outer_planes_before_relaxing": "Cd, P at 0.3 Å, P₂ at 1.5 Å, P at 2.7 Å", "on_the_relaxed_bare_face": "each element's outermost atom lies at a depth of 0.0 Å for P and 0.3 Å for Cd", "hse06_gap_eV": 2.12, "r2scan_rvv10_gap_without_spin_orbit_coupling_eV": 1.6, "spin_orbit_coupling_included": true, "bare_ionisation_energy_eV": 5.06, "bare_electron_affinity_eV": 2.94}, "film": {"formula": "WS2", "space_group": "P6_3/mmc", "lattice_lengths_A": [3.167, 3.167, 12.419], "face": "(0001)", "cells_in_the_ending": 1, "outer_planes_before_relaxing": "S, W at 1.6 Å", "on_the_relaxed_bare_face": "each element's outermost atom lies at a depth of 0.0 Å for S and 1.6 Å for W", "note": "The lattice lengths are the unstrained crystal's, and the bare levels the strained film's.", "hse06_gap_eV": 1.5, "r2scan_rvv10_gap_without_spin_orbit_coupling_eV": 1.11, "spin_orbit_coupling_included": true, "bare_ionisation_energy_eV": 5.35, "bare_electron_affinity_eV": 3.85}, "fit": "10 cells of WS₂(0001) on 3 of CdP₂(100), with [1-100] along [010], in 83.8 Å² and 192 atoms; the film is strained by −1.5% and −2.1% in the plane and +1.4% along its normal", "values": {"valence_offset_eV": -0.39, "conduction_offset_eV": -1.0, "work_of_separation_J_per_m2": 0.35, "shortest_distance_across_A": 2.89, "interface_dipole_eV": -0.09, "alignment": "staggered (type II), with the lower conduction edge in WS₂ and the higher valence edge in CdP₂"}, "standard_errors": {}, "definitions": {"valence_offset_eV": "The film's valence edge less the substrate's.", "conduction_offset_eV": "The film's conduction edge less the substrate's.", "work_of_separation_J_per_m2": "The energy to part the interface into two relaxed slabs, with the film still strained.", "shortest_distance_across_A": "The shortest distance between an atom of the substrate and one of the film.", "interface_dipole_eV": "How far joining raises the film's levels against the substrate's, from where a common vacuum level puts them."}, "search": ["the learned potential PET-MAD, with D3's dispersion, relaxed 32 placings, and has a work of separation of 0.54 J/m² for this one", "CdP₂ ends, before relaxing and in one cell of its face, in Cd, P at 0.3 Å, P₂ at 1.5 Å, P at 2.7 Å", "WS₂ ends, before relaxing and in one cell of its face, in S, W at 1.6 Å"], "other_endings": [], "bonding": "shortest distance across 2.89 Å (S–Cd, the film's atom first); contacts within 1.17 times their covalent radii and 0.7 Å of both atoms' shortest: S–Cd 1.2 per nm² at 2.89 Å", "structure": {"cell_A": [[0.0, 5.402, 0.0], [-15.51, 0.0, 0.0], [0.0, 0.0, 56.0]], "symbols": "Cd P P P P Cd Cd P P P P Cd Cd P P P P Cd Cd P P P P Cd Cd P P P P Cd Cd P P P P Cd Cd P P P P Cd Cd P P P P Cd Cd P P P P Cd Cd P P P P Cd Cd P P P P Cd Cd P P P P Cd S W S S W S S W S S W S S W S S W S S W S S W S S W S S W S S W S S W S S W S S W S S W S S W S S W S S W S S W S S W S S W S S W S S W S S W S S W S S W S S W S S W S S W S S W S S W S S W S S W S S W S S W S S W S S W S S W S S W S S W S", "substrate_atoms": 72, "positions_from_the_learned_potential_A": [[-7.55, 0.64, 7.21], [-5.82, 2.5, 6.92], [-6.93, 3.84, 8.22], [-9.63, 1.5, 8.37], [-8.55, 3.02, 9.48], [-10.33, 4.85, 9.82], [-7.75, 2.16, 11.71], [-5.96, 0.32, 12.04], [-6.98, 4.18, 13.17], [-9.57, 1.23, 13.29], [-8.55, 5.08, 14.42], [-10.34, 3.24, 14.75], [-7.75, 0.54, 16.67], [-5.96, 2.38, 17.0], [-6.98, 3.93, 18.13], [-9.57, 1.48, 18.25], [-8.55, 3.02, 19.38], [-10.34, 4.86, 19.71], [-7.75, 2.16, 21.65], [-5.97, 0.31, 21.96], [-7.0, 4.18, 23.1], [-9.54, 1.18, 23.23], [-8.47, 5.15, 24.44], [-10.26, 3.29, 24.52], [-2.38, 0.64, 7.21], [-0.65, 2.5, 6.92], [-1.76, 3.84, 8.22], [-4.46, 1.5, 8.37], [-3.38, 3.02, 9.48], [-5.16, 4.85, 9.82], [-2.58, 2.16, 11.71], [-0.79, 0.32, 12.04], [-1.81, 4.18, 13.17], [-4.4, 1.23, 13.29], [-3.38, 5.08, 14.42], [-5.17, 3.24, 14.75], [-2.58, 0.54, 16.67], [-0.79, 2.38, 17.0], [-1.81, 3.93, 18.13], [-4.4, 1.48, 18.25], [-3.38, 3.02, 19.38], [-5.17, 4.86, 19.71], [-2.6, 2.13, 21.6], [-0.81, 0.32, 21.9], [-1.83, 4.16, 22.98], [-4.34, 1.15, 23.21], [-3.21, 5.12, 24.36], [-5.02, 3.28, 24.5], [-12.72, 0.64, 7.21], [-10.99, 2.5, 6.92], [-12.1, 3.84, 8.22], [-14.8, 1.5, 8.37], [-13.72, 3.02, 9.48], [-15.5, 4.85, 9.82], [-12.92, 2.16, 11.71], [-11.13, 0.32, 12.04], [-12.15, 4.18, 13.17], [-14.74, 1.23, 13.29], [-13.72, 5.08, 14.42], [-15.51, 3.24, 14.75], [-12.92, 0.54, 16.67], [-11.13, 2.38, 17.0], [-12.15, 3.93, 18.13], [-14.74, 1.48, 18.25], [-13.72, 3.02, 19.38], [-15.51, 4.86, 19.71], [-12.9, 2.15, 21.61], [-11.13, 0.32, 21.94], [-12.18, 4.19, 23.04], [-14.71, 1.17, 23.15], [-13.66, 5.15, 24.35], [-15.41, 3.27, 24.45], [-12.75, 4.31, 49.08], [-11.2, 3.41, 47.5], [-12.75, 4.31, 45.92], [-11.19, 3.4, 42.86], [-12.74, 4.3, 41.28], [-11.19, 3.4, 39.7], [-12.73, 4.3, 36.57], [-11.18, 3.4, 34.99], [-12.73, 4.3, 33.41], [-11.19, 3.4, 30.35], [-12.73, 4.29, 28.75], [-11.16, 3.38, 27.18], [-0.34, 4.31, 49.08], [-14.3, 3.41, 47.5], [-0.34, 4.31, 45.92], [-14.29, 3.4, 42.86], [-0.33, 4.3, 41.28], [-14.29, 3.4, 39.7], [-0.33, 4.3, 36.57], [-14.29, 3.4, 34.99], [-0.33, 4.3, 33.41], [-14.29, 3.39, 30.33], [-0.33, 4.29, 28.75], [-14.3, 3.37, 27.18], [-14.3, 1.61, 49.08], [-12.75, 0.71, 47.5], [-14.3, 1.61, 45.92], [-12.74, 0.7, 42.86], [-14.29, 1.6, 41.28], [-12.74, 0.7, 39.7], [-14.29, 1.6, 36.57], [-12.73, 0.7, 34.99], [-14.29, 1.6, 33.41], [-12.74, 0.68, 30.34], [-14.29, 1.58, 28.76], [-12.71, 0.7, 27.2], [-3.44, 4.31, 49.08], [-1.89, 3.41, 47.5], [-3.44, 4.31, 45.92], [-1.88, 3.4, 42.86], [-3.44, 4.3, 41.28], [-1.88, 3.4, 39.7], [-3.43, 4.3, 36.57], [-1.88, 3.4, 34.99], [-3.43, 4.3, 33.41], [-1.88, 3.39, 30.34], [-3.43, 4.3, 28.76], [-1.87, 3.39, 27.16], [-1.89, 1.61, 49.08], [-0.34, 0.71, 47.5], [-1.89, 1.61, 45.92], [-0.33, 0.7, 42.86], [-1.88, 1.6, 41.28], [-0.33, 0.7, 39.7], [-1.88, 1.6, 36.57], [-0.33, 0.7, 34.99], [-1.88, 1.6, 33.41], [-0.33, 0.68, 30.34], [-1.87, 1.6, 28.76], [-0.33, 0.68, 27.16], [-6.54, 4.31, 49.08], [-5.0, 3.41, 47.5], [-6.55, 4.31, 45.92], [-4.99, 3.4, 42.86], [-6.54, 4.3, 41.28], [-4.99, 3.4, 39.7], [-6.53, 4.3, 36.57], [-4.98, 3.4, 34.99], [-6.53, 4.3, 33.41], [-4.97, 3.4, 30.36], [-6.54, 4.3, 28.78], [-5.0, 3.38, 27.21], [-4.99, 1.61, 49.08], [-3.44, 0.71, 47.5], [-4.99, 1.61, 45.92], [-3.44, 0.7, 42.86], [-4.99, 1.6, 41.28], [-3.44, 0.7, 39.7], [-4.98, 1.6, 36.57], [-3.43, 0.7, 34.99], [-4.98, 1.6, 33.41], [-3.42, 0.69, 30.35], [-4.99, 1.59, 28.79], [-3.45, 0.71, 27.21], [-9.65, 4.31, 49.08], [-8.1, 3.41, 47.5], [-9.65, 4.31, 45.92], [-8.09, 3.4, 42.86], [-9.64, 4.3, 41.28], [-8.09, 3.4, 39.7], [-9.63, 4.3, 36.57], [-8.08, 3.4, 34.99], [-9.63, 4.3, 33.41], [-8.09, 3.39, 30.36], [-9.63, 4.29, 28.77], [-8.08, 3.38, 27.2], [-8.1, 1.61, 49.08], [-6.55, 0.71, 47.5], [-8.1, 1.61, 45.92], [-6.54, 0.7, 42.86], [-8.09, 1.6, 41.28], [-6.54, 0.7, 39.7], [-8.08, 1.6, 36.57], [-6.53, 0.7, 34.99], [-8.08, 1.6, 33.41], [-6.53, 0.69, 30.37], [-8.08, 1.59, 28.78], [-6.53, 0.69, 27.2], [-11.2, 1.61, 49.08], [-9.65, 0.71, 47.5], [-11.2, 1.61, 45.92], [-9.64, 0.7, 42.86], [-11.19, 1.6, 41.28], [-9.64, 0.7, 39.7], [-11.18, 1.6, 36.57], [-9.63, 0.7, 34.99], [-11.18, 1.6, 33.41], [-9.64, 0.69, 30.36], [-11.18, 1.59, 28.78], [-9.63, 0.7, 27.2]], "relaxed_positions_A": [[-7.55, 0.64, 7.21], [-5.82, 2.5, 6.92], [-6.93, 3.84, 8.22], [-9.63, 1.5, 8.37], [-8.55, 3.02, 9.48], [-10.33, 4.85, 9.82], [-7.75, 2.16, 11.71], [-5.96, 0.32, 12.04], [-6.98, 4.18, 13.17], [-9.57, 1.23, 13.29], [-8.55, 5.08, 14.42], [-10.34, 3.24, 14.75], [-7.75, 0.54, 16.67], [-5.96, 2.38, 17.0], [-6.98, 3.93, 18.13], [-9.57, 1.48, 18.25], [-8.55, 3.02, 19.38], [-10.34, 4.86, 19.71], [-7.75, 2.15, 21.63], [-5.97, 0.3, 21.97], [-7.03, 4.18, 23.1], [-9.55, 1.18, 23.23], [-8.45, 5.2, 24.47], [-10.22, 3.33, 24.41], [-2.38, 0.64, 7.21], [-0.65, 2.5, 6.92], [-1.76, 3.84, 8.22], [-4.46, 1.5, 8.37], [-3.38, 3.02, 9.48], [-5.16, 4.85, 9.82], [-2.58, 2.16, 11.71], [-0.79, 0.32, 12.04], [-1.81, 4.18, 13.17], [-4.4, 1.23, 13.29], [-3.38, 5.08, 14.42], [-5.17, 3.24, 14.75], [-2.58, 0.54, 16.67], [-0.79, 2.38, 17.0], [-1.81, 3.93, 18.13], [-4.4, 1.48, 18.25], [-3.38, 3.02, 19.38], [-5.17, 4.86, 19.71], [-2.61, 2.11, 21.59], [-0.82, 0.31, 21.9], [-1.87, 4.16, 22.99], [-4.36, 1.16, 23.22], [-3.2, 5.16, 24.4], [-4.99, 3.32, 24.41], [-12.72, 0.64, 7.21], [-10.99, 2.5, 6.92], [-12.1, 3.84, 8.22], [-14.8, 1.5, 8.37], [-13.72, 3.02, 9.48], [-15.5, 4.85, 9.82], [-12.92, 2.16, 11.71], [-11.13, 0.32, 12.04], [-12.15, 4.18, 13.17], [-14.74, 1.23, 13.29], [-13.72, 5.08, 14.42], [-15.51, 3.24, 14.75], [-12.92, 0.54, 16.67], [-11.13, 2.38, 17.0], [-12.15, 3.93, 18.13], [-14.74, 1.48, 18.25], [-13.72, 3.02, 19.38], [-15.51, 4.86, 19.71], [-12.9, 2.14, 21.6], [-11.13, 0.31, 21.95], [-12.21, 4.18, 23.05], [-14.73, 1.17, 23.15], [-13.65, 5.18, 24.39], [-15.38, 3.3, 24.31], [-12.75, 4.32, 49.25], [-11.2, 3.42, 47.67], [-12.75, 4.32, 46.09], [-11.19, 3.41, 43.03], [-12.74, 4.31, 41.45], [-11.19, 3.41, 39.87], [-12.74, 4.31, 36.74], [-11.19, 3.41, 35.16], [-12.74, 4.31, 33.58], [-11.18, 3.42, 30.45], [-12.73, 4.32, 28.86], [-11.17, 3.4, 27.28], [-0.34, 4.32, 49.25], [-14.3, 3.42, 47.67], [-0.34, 4.32, 46.09], [-14.29, 3.41, 43.03], [-0.34, 4.31, 41.45], [-14.29, 3.41, 39.87], [-0.33, 4.31, 36.74], [-14.29, 3.41, 35.16], [-0.33, 4.31, 33.58], [-14.29, 3.41, 30.44], [-0.33, 4.31, 28.85], [-14.28, 3.39, 27.28], [-14.3, 1.62, 49.25], [-12.75, 0.72, 47.67], [-14.3, 1.62, 46.09], [-12.74, 0.71, 43.03], [-14.29, 1.61, 41.45], [-12.74, 0.71, 39.87], [-14.29, 1.61, 36.74], [-12.74, 0.71, 35.16], [-14.29, 1.61, 33.58], [-12.74, 0.7, 30.46], [-14.28, 1.6, 28.86], [-12.71, 0.72, 27.3], [-3.44, 4.32, 49.25], [-1.89, 3.42, 47.67], [-3.45, 4.32, 46.09], [-1.89, 3.41, 43.03], [-3.44, 4.31, 41.45], [-1.89, 3.41, 39.87], [-3.43, 4.31, 36.74], [-1.88, 3.41, 35.16], [-3.43, 4.31, 33.58], [-1.87, 3.41, 30.44], [-3.43, 4.32, 28.86], [-1.88, 3.41, 27.26], [-1.89, 1.62, 49.25], [-0.34, 0.72, 47.67], [-1.89, 1.62, 46.09], [-0.33, 0.71, 43.03], [-1.89, 1.61, 41.45], [-0.34, 0.71, 39.87], [-1.88, 1.61, 36.74], [-0.33, 0.71, 35.16], [-1.88, 1.61, 33.58], [-0.33, 0.7, 30.44], [-1.88, 1.61, 28.86], [-0.33, 0.71, 27.26], [-6.55, 4.32, 49.25], [-5.0, 3.42, 47.67], [-6.55, 4.32, 46.09], [-4.99, 3.41, 43.03], [-6.54, 4.31, 41.45], [-4.99, 3.41, 39.87], [-6.53, 4.31, 36.74], [-4.98, 3.41, 35.16], [-6.53, 4.31, 33.58], [-4.97, 3.42, 30.45], [-6.53, 4.31, 28.87], [-4.99, 3.4, 27.3], [-4.99, 1.62, 49.25], [-3.45, 0.72, 47.67], [-5.0, 1.62, 46.09], [-3.44, 0.71, 43.03], [-4.99, 1.61, 41.45], [-3.44, 0.71, 39.87], [-4.98, 1.61, 36.74], [-3.43, 0.71, 35.16], [-4.98, 1.61, 33.58], [-3.42, 0.7, 30.46], [-4.98, 1.61, 28.89], [-3.45, 0.72, 27.3], [-9.65, 4.32, 49.25], [-8.1, 3.42, 47.67], [-9.65, 4.32, 46.09], [-8.09, 3.41, 43.03], [-9.64, 4.31, 41.45], [-8.09, 3.41, 39.87], [-9.63, 4.31, 36.74], [-8.08, 3.41, 35.16], [-9.63, 4.31, 33.58], [-8.08, 3.41, 30.45], [-9.63, 4.31, 28.86], [-8.07, 3.4, 27.29], [-8.1, 1.62, 49.25], [-6.55, 0.72, 47.67], [-8.1, 1.62, 46.09], [-6.54, 0.71, 43.03], [-8.09, 1.61, 41.45], [-6.54, 0.71, 39.87], [-8.08, 1.61, 36.74], [-6.53, 0.71, 35.16], [-8.08, 1.61, 33.58], [-6.54, 0.7, 30.47], [-8.08, 1.6, 28.87], [-6.52, 0.71, 27.29], [-11.2, 1.62, 49.25], [-9.65, 0.72, 47.67], [-11.2, 1.62, 46.09], [-9.64, 0.71, 43.03], [-11.19, 1.61, 41.45], [-9.64, 0.71, 39.87], [-11.19, 1.61, 36.74], [-9.63, 0.71, 35.16], [-11.19, 1.61, 33.58], [-9.63, 0.7, 30.46], [-11.18, 1.61, 28.89], [-9.64, 0.71, 27.29]], "largest_force_eV_per_A": 0.029}, "run_times": ["structure search with the learned potential PET-MAD and D3 (192 atoms): 360 s on 16 vCPUs (AMD EPYC).", "r²SCAN+rVV10 potentials and edges of a bulk crystal in our DFT code, 2 runs (6 to 12 atoms): 7 s each on 16 vCPUs (AMD EPYC).", "HSE06 band edges of a bulk crystal in our DFT code, 2 runs (6 to 12 atoms): 10 to 13 s each on 16 vCPUs (AMD EPYC).", "r²SCAN+rVV10 relaxation of a slab in our DFT code, 3 runs (72 to 192 atoms): 104 to 583 s each on 16 vCPUs (AMD EPYC).", "r²SCAN+rVV10 single point of a slab in our DFT code, 3 runs (72 to 192 atoms): 41 to 213 s each on 16 vCPUs (AMD EPYC)."]}